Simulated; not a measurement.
{"formula": "LaMg5Ni", "space_group": "Cmcm", "property": "plasma frequency and Fermi velocity", "method": {"name": "r²SCAN", "program": "The DFT code and BoltzTraP2 26.3.1", "known_error": "In our tests on 28 metals, its plasma frequencies missed the measured ones by 13% in the median and were mostly too high, most of all in the magnets Fe and FeSn, at 1.7 and 2.6 times the measured."}, "notes": ["BoltzTraP2 interpolated the bands from 2112 irreducible k-points. The sums over the Fermi surface are at 300 K, without spin–orbit coupling. The plasma frequency is Drude's, unscreened. All electrons are taken to have one mean free path λ, which isn't calculated. Correlations that make electrons heavier are left out."], "values": {"plasma_frequency_eV": 2.89, "rms_fermi_velocity_1e5_m_per_s": 4.66, "resistivity_times_mean_free_path_1e-16_ohm_m2": 29.4, "lowest_plasma_frequency_eV": 1.86, "highest_plasma_frequency_eV": 3.96, "resistivity_times_mean_free_path_along_best_axis_1e-16_ohm_m2": 16.4, "resistivity_times_mean_free_path_along_worst_axis_1e-16_ohm_m2": 64.3}, "structure": {"cell": {"a": 4.626, "b": 9.94, "c": 13.598}, "sites": [["La", "4c", 0, 0.1087, 0.25], ["Mg", "4a", 0, 0, 0], ["Mg", "8f", 0, 0.2871, 0.5758], ["Mg", "8f", 0, 0.4059, 0.1392], ["Ni", "4c", 0, 0.8428, 0.25]], "relaxed_in": "r²SCAN", "starting_structure": "a guess, made by putting other elements into another crystal's structure, and relaxing or resizing it with learned potentials"}, "ground_state": {"method": "r²SCAN", "program": "dft", "energy_above_hull_meV_per_atom": 7, "magnetic_order": "none"}, "notes_on_the_results": {"notes": ["The plasma frequency is 3.96 eV along a, 2.42 along c and 1.86 along b, with a root mean square of 2.89. On their own k-mesh, these sums have 0.33 states per eV and atom at the Fermi level.", "The resistivity times λ is 16.4 × 10⁻¹⁶ Ω m² along a, 39.4 along c and 64.3 along b, with a harmonic mean of 29.4."]}, "run_times": {"this_property": ["r²SCAN single point with band energies, 10 runs (14 atoms, 160 k-points): from 12 s (bands at 50 k-points) to 48 s (bands at 1,056 k-points) on 16 vCPUs (AMD EPYC), summing to 5.2 min.", "BoltzTraP2, band interpolation and Boltzmann transport, 5 runs (14 atoms, 9 bands): from 3 s (50 irreducible k-points) to 22 s (2,112 irreducible k-points) on 4 vCPUs (Intel Xeon), summing to 38 s.", "Together these used 85 vCPU-minutes."]}}